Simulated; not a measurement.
{"formula": "La2Ag2Si3", "space_group": "Cmcm", "property": "plasma frequency and Fermi velocity", "method": {"name": "r²SCAN", "program": "The DFT code and BoltzTraP2 26.3.1", "known_error": "In our tests on 28 metals, its plasma frequencies missed the measured ones by 13% in the median and were mostly too high, most of all in the magnets Fe and FeSn, at 1.7 and 2.6 times the measured."}, "notes": ["BoltzTraP2 interpolated the bands from 2261 irreducible k-points. The sums over the Fermi surface are at 300 K, without spin–orbit coupling. The plasma frequency is Drude's, unscreened. All electrons are taken to have one mean free path λ, which isn't calculated. Correlations that make electrons heavier are left out."], "structure": {"cell": {"a": 4.537, "b": 18.782, "c": 7.046}, "sites": [["La", "4c", 0, 0.0525, 0.25], ["La", "4c", 0, 0.843, 0.25], ["Ag", "8f", 0, 0.3152, 0.5555], ["Si", "4c", 0, 0.2217, 0.25], ["Si", "8f", 0, 0.4445, 0.0792]], "relaxed_in": "r²SCAN", "starting_structure": "a guess, made by putting other elements into a known structure and scaling its cell"}, "values": {"plasma_frequency_eV": 2.35, "rms_fermi_velocity_1e5_m_per_s": 4.57, "resistivity_times_mean_free_path_1e-16_ohm_m2": 44.4, "lowest_plasma_frequency_eV": 1.43, "highest_plasma_frequency_eV": 2.76, "resistivity_times_mean_free_path_along_best_axis_1e-16_ohm_m2": 32.5, "resistivity_times_mean_free_path_along_worst_axis_1e-16_ohm_m2": 110}, "ground_state": {"method": "r²SCAN", "program": "dft", "energy_above_hull_meV_per_atom": 31, "magnetic_order": "none"}, "notes_on_the_results": {"notes": ["The plasma frequency is 2.76 eV along a, 2.63 along c and 1.43 along b, with a root mean square of 2.35. On their own k-mesh, these sums have 0.22 states per eV and atom at the Fermi level.", "The resistivity times λ is 32.5 × 10⁻¹⁶ Ω m² along a, 36.1 along c and 110 along b, with a harmonic mean of 44.4."]}, "run_times": {"this_property": ["r²SCAN single point with band energies, 10 runs (14 atoms, 162 k-points): from 15 s (bands at 136 k-points) to 53 s (bands at 1,130 k-points) on 16 vCPUs (AMD EPYC), summing to 5.6 min.", "BoltzTraP2, band interpolation and Boltzmann transport, 5 runs (14 atoms): from 3 s (6 bands, 62 irreducible k-points) to 24 s (7 bands, 2,261 irreducible k-points) on 4 vCPUs (Intel Xeon), summing to 39 s.", "Together these used 92 vCPU-minutes."]}}